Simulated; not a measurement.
{"material": "C2/m As₂Te₃(100) on Pm-3m KMgF₃(100)", "family": "junctions of semiconductors and insulators", "design": {"substrate": "KMgF3", "film": "As2Te3", "fit": 1}, "method": "One abrupt interface between two stoichiometric slabs in vacuum, at 0 K, with the film strained to the substrate. Indices are on the axes of each space group's standard setting. Each crystal was relaxed beforehand in r²SCAN+rVV10 in VASP. The learned potential PET-MAD ranked its faces and endings, and with D3 chose the arrangement, and but for magnetic metals and some other magnets set the film's thinning and inner displacements and each slab's far face, which DFT holds as they are. r²SCAN+rVV10 in our DFT code (PAW, 480 eV, dipole correction) relaxed up to 6 Å on each side of the interface, and the same atoms of each slab alone, for up to three pairs of endings. The values are those of the pair with the highest work of separation less the cost of its two cuts, which is the potential's less what the bare slabs gain in DFT. Band edges are those of the unstrained bulk crystals in HSE06, plus any spin–orbit shift from r²SCAN in VASP, lined up by the atoms' potentials in each slab's middle, and followed to the interface along any field there.", "check_against_measurements": {"summary": "The valence offsets were compared with published measurements on 103 pairs, whatever face was measured, and the conduction offsets on 40, many of them derived from measured gaps. They were 0.91 and 0.93 eV off (root mean square). Half of the valence offsets were within 0.38 eV, but 19 missed by over 1 eV, and the worst by 3.9 eV. Sorted afterwards, those with a face that is said to be made neutral by a partly filled plane, or with a warning of a field, did no better than predicting no change, and those with a gap of over 6 eV were about 1.2 eV off. The work and the dipole are unchecked. About a fifth of the library was added after this comparison: most of its magnets, ordered alloys and semimetals, every crystal of over 24 atoms, and those with Pr, Nd or a noble gas.", "properties": {"valence offset": {"bar": "missed, with a mean error in a change of 0.92 eV, against a bar of 0.35 and 1.76 for predicting no change", "least_change_taken_as_resolved": "0.95 eV"}, "conduction offset": {"bar": "missed, with a mean error in a change of 0.70 eV, against a bar of 0.35 and 1.42 for predicting no change", "least_change_taken_as_resolved": "0.95 eV"}}}, "known_limit": "Our DFT code often warns that a k-mesh, which is shifted off Γ, lacks the crystal's symmetry. For 107 bulk crystals with that warning, the HSE06 gaps were within 0.1 eV of VASP's. Its effect on the slabs is untested.", "warnings": ["Spin–orbit coupling may close or invert As₂Te₃'s gap, which these edges don't allow for, so they may be out by a few tenths of an eV.", "Nothing tests how far the two crystals would react in time, or whether this interface could be grown. Other faces, endings or oxygen contents can give very different values."], "substrate": {"formula": "KMgF3", "space_group": "Pm-3m", "lattice_lengths_A": [3.95, 3.95, 3.95], "face": "(100)", "cells_in_the_ending": 1, "outer_planes_before_relaxing": "MgF₂, KF at 2.0 Å", "on_the_relaxed_bare_face": "each element's outermost atom lies at a depth of 0.0 Å for F, 0.1 Å for Mg and 2.0 Å for K", "hse06_gap_eV": 9.8, "r2scan_rvv10_gap_without_spin_orbit_coupling_eV": 8.41, "spin_orbit_coupling_included": false, "bare_ionisation_energy_eV": 9.41, "bare_electron_affinity_eV": -0.39}, "film": {"formula": "As2Te3", "space_group": "C2/m", "lattice_lengths_A": [14.653, 4.022, 10.022], "face": "(100)", "cells_in_the_ending": 1, "outer_planes_before_relaxing": "Te, AsTe at 1.3 Å, AsTe at 2.6 Å", "on_the_relaxed_bare_face": "each element's outermost atom lies at a depth of 0.0 Å for Te and 1.2 Å for As", "note": "The lattice lengths are the unstrained crystal's, and the bare levels the strained film's.", "hse06_gap_eV": 0.67, "r2scan_rvv10_gap_without_spin_orbit_coupling_eV": 0.57, "spin_orbit_coupling_included": true, "bare_ionisation_energy_eV": 4.84, "bare_electron_affinity_eV": 4.17}, "fit": "2 cells of As₂Te₃(100) on 5 of KMgF₃(100), with [010] along [010], in 78.0 Å² and 205 atoms; the film is strained by −1.5% and −1.8% in the plane and +1.5% along its normal", "values": {"valence_offset_eV": 4.31, "conduction_offset_eV": -4.82, "work_of_separation_J_per_m2": 0.18, "shortest_distance_across_A": 3.14, "interface_dipole_eV": -0.26, "alignment": "straddling (type I), with the lower conduction edge in As₂Te₃ and the higher valence edge in As₂Te₃"}, "standard_errors": {"work_of_separation_J_per_m2": 0.02, "valence_offset_eV": 0.42, "conduction_offset_eV": 0.42, "interface_dipole_eV": 0.24, "shortest_distance_across_A": 0.04}, "definitions": {"valence_offset_eV": "The film's valence edge less the substrate's.", "conduction_offset_eV": "The film's conduction edge less the substrate's.", "work_of_separation_J_per_m2": "The energy to part the interface into two relaxed slabs, with the film still strained.", "shortest_distance_across_A": "The shortest distance between an atom of the substrate and one of the film.", "interface_dipole_eV": "How far joining raises the film's levels against the substrate's, from where a common vacuum level puts them.", "standard_errors": "Rough allowances for tied endings, a field in a slab, charge in r²SCAN's bands or a semimetal's gap on the k-mesh. They aren't statistical, and leave out the method's own error."}, "search": ["the learned potential PET-MAD, with D3's dispersion, relaxed 32 placings of 2 pairs of endings, and has a work of separation of 0.20 J/m² for this one", "KMgF₃ ends, before relaxing and in one cell of its face, in MgF₂, KF at 2.0 Å", "As₂Te₃ ends, before relaxing and in one cell of its face, in Te, AsTe at 1.3 Å, AsTe at 2.6 Å"], "other_endings": ["in the same DFT with KMgF₃ ending in KF, MgF₂ at 2.0 Å, which ranks 0.05 J/m² behind: valence offset +3.48 eV, conduction offset −5.66 eV, dipole +0.22 eV and work of separation 0.14 J/m², with a bare ionisation energy of 8.09 eV for KMgF₃ and Te–F nearest across (its joined cell's furthest atom, of Te, moved 0.25 Å)", "another pair of endings ties with the first, in this ranking or in the potential's alone, so its values could have come first"], "bonding": "shortest distance across 3.14 Å (Te–F, the film's atom first); contacts within 1.17 times their covalent radii and 0.7 Å of both atoms' shortest: Te–Mg 2.6 per nm² at 3.15–3.17 Å", "structure": {"cell_A": [[3.95, 0.0, 0.0], [0.0, 19.75, 0.0], [0.0, 0.0, 64.0]], "symbols": "K F Mg F F K F Mg F F K F Mg F F K F Mg F F K F Mg F F K F Mg F F K F Mg F F K F Mg F F K F Mg F F K F Mg F F K F Mg F F K F Mg F F K F Mg F F K F Mg F F K F Mg F F K F Mg F F K F Mg F F K F Mg F F K F Mg F F K F Mg F F K F Mg F F K F Mg F F K F Mg F F K F Mg F F K F Mg F F Te As Te As Te Te As Te As Te Te As Te As Te Te As Te As Te Te As Te As Te Te As Te As Te Te As Te As Te Te As Te As Te Te As Te As Te Te As Te As Te Te As Te As Te Te As Te As Te Te As Te As Te Te As Te As Te Te As Te As Te Te As Te As Te", "substrate_atoms": 125, "positions_from_the_learned_potential_A": [[3.95, 19.75, 7.35], [1.97, 1.98, 7.27], [1.97, 1.97, 9.25], [3.95, 1.97, 9.26], [1.97, 19.75, 9.27], [3.95, 19.75, 11.25], [1.97, 1.97, 11.24], [1.98, 1.98, 13.23], [0.0, 1.98, 13.23], [1.98, 0.0, 13.23], [0.0, 0.0, 15.2], [1.98, 1.98, 15.2], [1.98, 1.98, 17.18], [0.0, 1.98, 17.18], [1.98, 0.0, 17.18], [0.0, 0.0, 19.15], [1.98, 1.98, 19.15], [1.98, 1.98, 21.13], [0.0, 1.98, 21.14], [1.98, 0.0, 21.15], [0.0, 19.75, 23.15], [1.98, 2.01, 23.11], [1.98, 1.99, 25.04], [0.01, 1.97, 25.19], [1.98, 0.02, 25.06], [3.95, 3.95, 7.35], [1.97, 5.93, 7.27], [1.97, 5.92, 9.25], [3.95, 5.92, 9.26], [1.97, 3.95, 9.27], [3.95, 3.95, 11.25], [1.97, 5.92, 11.24], [1.98, 5.92, 13.23], [0.0, 5.92, 13.23], [1.98, 3.95, 13.23], [0.0, 3.95, 15.2], [1.98, 5.92, 15.2], [1.98, 5.92, 17.18], [0.0, 5.92, 17.18], [1.98, 3.95, 17.18], [0.0, 3.95, 19.15], [1.98, 5.92, 19.15], [1.98, 5.93, 21.13], [0.0, 5.93, 21.14], [1.98, 3.95, 21.12], [0.01, 3.95, 23.16], [1.98, 5.88, 23.11], [1.98, 5.91, 25.04], [0.01, 5.92, 25.21], [1.98, 3.95, 25.18], [3.95, 7.9, 7.35], [1.97, 9.88, 7.27], [1.97, 9.87, 9.25], [3.95, 9.87, 9.26], [1.97, 7.9, 9.27], [3.95, 7.9, 11.25], [1.97, 9.87, 11.24], [1.98, 9.88, 13.23], [0.0, 9.88, 13.23], [1.98, 7.9, 13.23], [0.0, 7.9, 15.2], [1.98, 9.88, 15.2], [1.98, 9.88, 17.18], [0.0, 9.88, 17.18], [1.98, 7.9, 17.18], [0.0, 7.9, 19.15], [1.98, 9.88, 19.15], [1.98, 9.88, 21.14], [0.0, 9.88, 21.14], [1.98, 7.9, 21.15], [0.01, 7.91, 23.16], [1.98, 9.9, 23.12], [1.98, 9.88, 25.07], [0.01, 9.86, 25.14], [1.98, 7.87, 25.05], [3.95, 11.85, 7.35], [1.97, 13.83, 7.27], [1.97, 13.82, 9.25], [3.95, 13.82, 9.26], [1.97, 11.85, 9.27], [3.95, 11.85, 11.25], [1.97, 13.82, 11.24], [1.98, 13.82, 13.23], [0.0, 13.82, 13.23], [1.98, 11.85, 13.23], [0.0, 11.85, 15.2], [1.98, 13.82, 15.2], [1.98, 13.82, 17.18], [0.0, 13.82, 17.18], [1.98, 11.85, 17.18], [0.0, 11.85, 19.15], [1.98, 13.82, 19.15], [1.98, 13.83, 21.14], [0.0, 13.83, 21.15], [1.98, 11.85, 21.14], [0.01, 11.85, 23.18], [1.98, 13.83, 23.13], [1.98, 13.83, 25.07], [0.0, 13.84, 25.2], [1.98, 11.86, 25.19], [3.95, 15.8, 7.35], [1.97, 17.77, 7.27], [1.97, 17.77, 9.25], [3.95, 17.77, 9.26], [1.97, 15.8, 9.27], [3.95, 15.8, 11.25], [1.97, 17.77, 11.24], [1.98, 17.77, 13.23], [0.0, 17.77, 13.23], [1.98, 15.8, 13.23], [0.0, 15.8, 15.2], [1.98, 17.77, 15.2], [1.98, 17.77, 17.18], [0.0, 17.77, 17.18], [1.98, 15.8, 17.18], [0.0, 15.8, 19.15], [1.98, 17.77, 19.15], [1.98, 17.77, 21.13], [0.0, 17.78, 21.14], [1.98, 15.8, 21.14], [0.0, 15.79, 23.17], [1.98, 17.76, 23.11], [1.98, 17.78, 25.05], [0.01, 17.79, 25.15], [1.98, 15.81, 25.18], [1.99, 1.02, 56.73], [0.02, 19.36, 55.53], [0.02, 4.31, 55.27], [1.99, 2.62, 54.16], [1.99, 17.16, 53.83], [0.02, 0.74, 53.16], [0.02, 5.45, 52.78], [1.99, 3.76, 51.67], [1.99, 18.37, 51.49], [0.02, 17.0, 50.25], [0.02, 1.44, 49.26], [2.0, 0.07, 48.01], [1.99, 4.81, 47.83], [0.01, 3.13, 46.74], [0.02, 17.74, 46.43], [1.99, 1.28, 45.67], [1.99, 6.01, 45.36], [0.02, 4.34, 44.26], [0.02, 18.95, 44.08], [1.99, 17.58, 42.84], [2.0, 2.02, 41.85], [0.02, 0.65, 40.6], [0.01, 5.39, 40.42], [1.99, 3.72, 39.33], [1.99, 18.32, 39.02], [0.01, 1.86, 38.26], [0.02, 16.47, 37.95], [1.99, 4.92, 36.85], [1.99, 19.54, 36.67], [0.02, 18.17, 35.43], [0.02, 2.61, 34.44], [2.0, 1.2, 33.21], [1.99, 5.94, 32.98], [0.01, 4.25, 31.85], [0.02, 18.83, 31.59], [1.99, 2.39, 30.85], [1.99, 16.92, 30.59], [0.02, 5.44, 29.39], [0.02, 0.18, 29.19], [1.99, 18.45, 28.11], [1.99, 10.9, 56.73], [0.02, 9.48, 55.53], [0.02, 14.19, 55.27], [1.99, 12.5, 54.16], [1.99, 7.28, 53.83], [0.02, 10.61, 53.16], [0.02, 15.32, 52.78], [1.99, 13.63, 51.67], [1.99, 8.49, 51.49], [0.02, 7.12, 50.25], [0.02, 11.32, 49.26], [2.0, 9.94, 48.01], [1.99, 14.68, 47.83], [0.01, 13.01, 46.74], [0.02, 7.86, 46.43], [1.99, 11.15, 45.67], [1.99, 15.88, 45.36], [0.02, 14.21, 44.26], [0.02, 9.08, 44.08], [1.99, 7.71, 42.84], [2.0, 11.9, 41.85], [0.02, 10.53, 40.6], [0.01, 15.27, 40.42], [1.99, 13.59, 39.33], [1.99, 8.45, 39.02], [0.01, 11.74, 38.26], [0.02, 6.59, 37.95], [1.99, 14.8, 36.85], [1.99, 9.66, 36.67], [0.02, 8.29, 35.43], [0.02, 12.48, 34.44], [2.0, 11.06, 33.24], [1.99, 15.78, 33.1], [0.02, 14.13, 31.96], [0.02, 9.0, 31.58], [2.0, 12.3, 30.92], [1.99, 7.12, 30.54], [0.02, 15.26, 29.45], [0.02, 10.23, 29.24], [1.99, 8.86, 28.03]], "relaxed_positions_A": [[3.95, 19.75, 7.35], [1.97, 1.98, 7.27], [1.97, 1.97, 9.25], [3.95, 1.97, 9.26], [1.97, 19.75, 9.27], [3.95, 19.75, 11.25], [1.97, 1.97, 11.24], [1.98, 1.98, 13.23], [0.0, 1.98, 13.23], [1.98, 0.0, 13.23], [0.0, 0.0, 15.2], [1.98, 1.98, 15.2], [1.98, 1.98, 17.18], [0.0, 1.98, 17.18], [1.98, 0.0, 17.18], [0.0, 0.0, 19.15], [1.98, 1.98, 19.15], [1.98, 1.98, 21.13], [0.0, 1.98, 21.14], [1.98, 0.0, 21.15], [0.0, 19.75, 23.16], [1.98, 2.01, 23.11], [1.98, 1.99, 25.05], [0.0, 1.97, 25.2], [1.98, 0.02, 25.06], [3.95, 3.95, 7.35], [1.97, 5.93, 7.27], [1.97, 5.92, 9.25], [3.95, 5.92, 9.26], [1.97, 3.95, 9.27], [3.95, 3.95, 11.25], [1.97, 5.92, 11.24], [1.98, 5.92, 13.23], [0.0, 5.92, 13.23], [1.98, 3.95, 13.23], [0.0, 3.95, 15.2], [1.98, 5.92, 15.2], [1.98, 5.92, 17.18], [0.0, 5.92, 17.18], [1.98, 3.95, 17.18], [0.0, 3.95, 19.15], [1.98, 5.92, 19.15], [1.98, 5.92, 21.13], [0.0, 5.93, 21.14], [1.98, 3.95, 21.13], [0.0, 3.95, 23.17], [1.98, 5.88, 23.11], [1.98, 5.91, 25.05], [0.0, 5.92, 25.21], [1.98, 3.95, 25.18], [3.95, 7.9, 7.35], [1.97, 9.88, 7.27], [1.97, 9.87, 9.25], [3.95, 9.87, 9.26], [1.97, 7.9, 9.27], [3.95, 7.9, 11.25], [1.97, 9.87, 11.24], [1.98, 9.88, 13.23], [0.0, 9.88, 13.23], [1.98, 7.9, 13.23], [0.0, 7.9, 15.2], [1.98, 9.88, 15.2], [1.98, 9.88, 17.18], [0.0, 9.88, 17.18], [1.98, 7.9, 17.18], [0.0, 7.9, 19.15], [1.98, 9.88, 19.15], [1.98, 9.88, 21.14], [0.0, 9.88, 21.14], [1.98, 7.9, 21.15], [0.0, 7.91, 23.16], [1.98, 9.9, 23.12], [1.98, 9.89, 25.07], [0.0, 9.87, 25.15], [1.98, 7.88, 25.05], [3.95, 11.85, 7.35], [1.97, 13.83, 7.27], [1.97, 13.82, 9.25], [3.95, 13.82, 9.26], [1.97, 11.85, 9.27], [3.95, 11.85, 11.25], [1.97, 13.82, 11.24], [1.98, 13.82, 13.23], [0.0, 13.82, 13.23], [1.98, 11.85, 13.23], [0.0, 11.85, 15.2], [1.98, 13.82, 15.2], [1.98, 13.82, 17.18], [0.0, 13.82, 17.18], [1.98, 11.85, 17.18], [0.0, 11.85, 19.15], [1.98, 13.82, 19.15], [1.98, 13.83, 21.14], [0.0, 13.83, 21.15], [1.98, 11.85, 21.14], [0.0, 11.85, 23.19], [1.98, 13.83, 23.13], [1.98, 13.83, 25.08], [0.0, 13.84, 25.19], [1.98, 11.86, 25.18], [3.95, 15.8, 7.35], [1.97, 17.77, 7.27], [1.97, 17.77, 9.25], [3.95, 17.77, 9.26], [1.97, 15.8, 9.27], [3.95, 15.8, 11.25], [1.97, 17.77, 11.24], [1.98, 17.77, 13.23], [0.0, 17.77, 13.23], [1.98, 15.8, 13.23], [0.0, 15.8, 15.2], [1.98, 17.77, 15.2], [1.98, 17.77, 17.18], [0.0, 17.77, 17.18], [1.98, 15.8, 17.18], [0.0, 15.8, 19.15], [1.98, 17.77, 19.15], [1.98, 17.77, 21.13], [0.0, 17.78, 21.14], [1.98, 15.8, 21.14], [0.0, 15.8, 23.18], [1.98, 17.75, 23.11], [1.98, 17.78, 25.04], [0.0, 17.79, 25.16], [1.98, 15.81, 25.18], [1.98, 1.04, 56.71], [0.02, 19.38, 55.52], [0.02, 4.33, 55.26], [1.99, 2.64, 54.15], [1.99, 17.18, 53.81], [0.01, 0.76, 53.14], [0.02, 5.47, 52.76], [1.99, 3.78, 51.65], [1.99, 18.39, 51.48], [0.02, 17.02, 50.23], [0.02, 1.46, 49.24], [1.99, 0.09, 48.0], [1.99, 4.83, 47.81], [0.01, 3.16, 46.72], [0.02, 17.76, 46.41], [1.99, 1.3, 45.65], [1.99, 6.03, 45.34], [0.01, 4.36, 44.24], [0.02, 18.97, 44.07], [1.99, 17.6, 42.82], [1.99, 2.04, 41.83], [0.02, 0.67, 40.59], [0.01, 5.41, 40.4], [1.99, 3.74, 39.31], [1.99, 18.34, 39.0], [0.01, 1.88, 38.24], [0.02, 16.49, 37.93], [1.99, 4.94, 36.83], [1.99, 19.56, 36.66], [0.02, 18.19, 35.41], [0.02, 2.63, 34.42], [1.99, 1.21, 33.2], [1.99, 5.93, 32.98], [0.02, 4.24, 31.88], [0.02, 18.82, 31.59], [1.99, 2.4, 30.86], [1.99, 16.93, 30.59], [0.02, 5.44, 29.41], [0.02, 0.18, 29.21], [1.99, 18.45, 28.12], [1.98, 10.92, 56.71], [0.02, 9.5, 55.52], [0.02, 14.21, 55.26], [1.99, 12.52, 54.15], [1.99, 7.3, 53.81], [0.01, 10.63, 53.14], [0.02, 15.34, 52.76], [1.99, 13.65, 51.65], [1.99, 8.52, 51.48], [0.02, 7.14, 50.23], [0.02, 11.34, 49.24], [1.99, 9.96, 48.0], [1.99, 14.7, 47.81], [0.01, 13.03, 46.72], [0.02, 7.88, 46.41], [1.99, 11.17, 45.65], [1.99, 15.91, 45.34], [0.01, 14.23, 44.24], [0.02, 9.1, 44.07], [1.99, 7.73, 42.82], [1.99, 11.92, 41.83], [0.02, 10.55, 40.59], [0.01, 15.29, 40.4], [1.99, 13.61, 39.31], [1.99, 8.47, 39.0], [0.01, 11.76, 38.24], [0.02, 6.61, 37.93], [1.99, 14.82, 36.83], [1.99, 9.68, 36.66], [0.02, 8.31, 35.41], [0.02, 12.5, 34.42], [1.99, 11.07, 33.22], [1.99, 15.77, 33.09], [0.02, 14.12, 31.96], [0.02, 8.98, 31.59], [1.99, 12.31, 30.9], [1.99, 7.11, 30.54], [0.02, 15.29, 29.45], [0.02, 10.2, 29.26], [1.99, 8.81, 28.05]], "largest_force_eV_per_A": 0.024}, "run_times": ["structure search with the learned potential PET-MAD and D3 (205 atoms): 549 s on 16 vCPUs (AMD EPYC).", "r²SCAN+rVV10 potentials and edges of a bulk crystal in our DFT code, 2 runs (5 to 10 atoms): 4 to 6 s each on 16 vCPUs (AMD EPYC).", "HSE06 band edges of a bulk crystal in our DFT code, 2 runs (5 to 10 atoms): 8 to 19 s each on 16 vCPUs (AMD EPYC, Intel Xeon).", "r²SCAN+rVV10 relaxation of a slab in our DFT code, 5 runs (80 to 205 atoms): 85 to 1,282 s each on 16 vCPUs (AMD EPYC, Intel Xeon).", "r²SCAN+rVV10 single point of a slab in our DFT code, 5 runs (80 to 205 atoms): 127 to 995 s each on 16 vCPUs (AMD EPYC, Intel Xeon)."]}